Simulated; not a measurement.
{"series": "Paramagnetic pairs with N on a site of O in bixbyite In₂O₃, at the charge +3", "what_changes": "its partner (a small v is a vacancy)", "about": "These values are gathered from the members' own records, and the series may have further members that aren't given here. A pair of members is compared in the methods that have both. The methods disagree on it if two put it in opposite orders, each by more than any stated margin, and it's otherwise too close to tell if one is within that margin. Signs are counted likewise. A percentage is null where the mean size is within the margin. Agreement between methods doesn't show that they're right.", "quantities": [{"quantity": "the principal hyperfine coupling of ¹¹⁵In, for the shell and along the axis where it's largest in HSE06, in MHz", "methods_and_checks": ["These are calculated by DFT in VASP, in HSE06, a dielectric-dependent PBE0, r²SCAN and PBEsol, all at HSE06's static structure, with no spin–orbit coupling. Even in the hybrids, a small isotropic part can be off by tens of per cent or more for that reason, as each record's tests on radicals show. Each cell has one k-point. For the same spin density a coupling goes as 1/S. Against measured couplings, HSE06's median error in size was 7% for nuclei other than transition-metal guests' own, which passed our check, and 39% for those, which missed it: d³ and d⁵ ions were too small, and the d⁷ and d⁸ ions of Co, Ni and Cu too large."], "members": [{"member": "Ga_In, S = 1", "note": "on site 2 of In's 2 kinds (6 O at a mean 2.19 Å in the crystal); another state is close", "HSE06": -24.4, "DD-PBE0": -24.2, "r²SCAN": -24.8, "PBEsol": -12.6}, {"member": "Ge_In, S = 1/2", "note": "on site 2 of In's 2 kinds (6 O at a mean 2.19 Å in the crystal)", "HSE06": 78.5, "DD-PBE0": 79.9, "r²SCAN": 93.5, "PBEsol": 120.0}, {"member": "N_O, S = 1/2", "HSE06": 185.0, "DD-PBE0": 187.0, "r²SCAN": 227.0, "PBEsol": 320.0}, {"member": "Si_In, S = 1/2", "note": "on site 2 of In's 2 kinds (6 O at a mean 2.19 Å in the crystal)", "HSE06": 85.1, "DD-PBE0": 86.7, "r²SCAN": 103.0, "PBEsol": 134.0}, {"member": "Ti_In, S = 1/2", "note": "on site 2 of In's 2 kinds (6 O at a mean 2.19 Å in the crystal)", "HSE06": -47.0, "DD-PBE0": -46.6, "r²SCAN": -56.1, "PBEsol": -27.1}, {"member": "Zn_In, S = 1/2", "note": "on site 2 of In's 2 kinds (6 O at a mean 2.19 Å in the crystal)", "HSE06": 117.0, "DD-PBE0": 119.0, "r²SCAN": 145.0, "PBEsol": 180.0}], "agreement": {"margin": 1.0, "all methods": {"on_each_member's_sign": {"agree": 6, "disagree": 0}, "on_each_pair's_order": {"agree": 15, "disagree": 0}}, "DD-PBE0 against HSE06": {"on_each_member's_sign": {"agree": 6, "disagree": 0}, "on_each_pair's_order": {"agree": 15, "disagree": 0}, "mean_difference": 1.27, "mean_absolute_difference_as_percent_of_the_mean_size": 1.4, "mean_absolute_difference_in_changes_between_members_as_percent_of_their_mean_size": 0.9}, "r²SCAN against HSE06": {"on_each_member's_sign": {"agree": 6, "disagree": 0}, "on_each_pair's_order": {"agree": 15, "disagree": 0}, "mean_difference": 15.6, "mean_absolute_difference_as_percent_of_the_mean_size": 20.9, "mean_absolute_difference_in_changes_between_members_as_percent_of_their_mean_size": 21.6}, "PBEsol against HSE06": {"on_each_member's_sign": {"agree": 6, "disagree": 0}, "on_each_pair's_order": {"agree": 15, "disagree": 0}, "mean_difference": 53.4, "mean_absolute_difference_as_percent_of_the_mean_size": 59.6, "mean_absolute_difference_in_changes_between_members_as_percent_of_their_mean_size": 47.3}}}, {"quantity": "the principal hyperfine coupling of ¹⁷O, for the shell and along the axis where it's largest in HSE06, in MHz", "methods_and_checks": ["These are calculated by DFT in VASP, in HSE06, a dielectric-dependent PBE0, r²SCAN and PBEsol, all at HSE06's static structure, with no spin–orbit coupling. Even in the hybrids, a small isotropic part can be off by tens of per cent or more for that reason, as each record's tests on radicals show. Each cell has one k-point. For the same spin density a coupling goes as 1/S. Against measured couplings, HSE06's median error in size was 7% for nuclei other than transition-metal guests' own, which passed our check, and 39% for those, which missed it: d³ and d⁵ ions were too small, and the d⁷ and d⁸ ions of Co, Ni and Cu too large."], "members": [{"member": "Ga_In, S = 1", "note": "on site 2 of In's 2 kinds (6 O at a mean 2.19 Å in the crystal); another state is close", "HSE06": -70.6, "DD-PBE0": -68.8, "PBEsol": -47.7}, {"member": "Ge_In, S = 1/2", "note": "on site 2 of In's 2 kinds (6 O at a mean 2.19 Å in the crystal)", "HSE06": -103.0, "DD-PBE0": -102.0, "r²SCAN": -117.0, "PBEsol": -91.0}, {"member": "N_O, S = 1/2", "HSE06": -8.47, "DD-PBE0": -8.49, "r²SCAN": -10.4, "PBEsol": -9.34}, {"member": "Si_In, S = 1/2", "note": "on site 2 of In's 2 kinds (6 O at a mean 2.19 Å in the crystal)", "HSE06": -92.5, "DD-PBE0": -91.7, "r²SCAN": -105.0, "PBEsol": -82.1}, {"member": "Ti_In, S = 1/2", "note": "on site 2 of In's 2 kinds (6 O at a mean 2.19 Å in the crystal)", "HSE06": -121.0, "DD-PBE0": -120.0, "r²SCAN": -131.0, "PBEsol": -100.0}, {"member": "Zn_In, S = 1/2", "note": "on site 2 of In's 2 kinds (6 O at a mean 2.19 Å in the crystal)", "HSE06": -73.7, "DD-PBE0": -72.7, "r²SCAN": -82.3, "PBEsol": -60.9}]}]}